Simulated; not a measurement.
{"material": "MgAg2In", "structure_type": "space group Fm-3m", "space_group": "Fm-3m (225)", "method": "Plane-wave PAW DFT, on a perfect, fully ordered crystal. r²SCAN, PBEsol and RPBE each relaxed it at 0 K within its space group, and searched its primitive cell for a lower electronic or magnetic state. Each keeps its own lattice. The main method is r²SCAN, whose lattice and moments any further method takes, with no such search. Spin–orbit coupling is left out unless it's named. The values are thermal means at 295 K over the interpolated bands' Fermi surface, of both spins. ρλ is the resistivity times the mean free path if every state has the same path, and at equal specularity and reflection a lower one usually means that walls and grain boundaries cost less. Its mean is that of the mean conductivity. The ballistic conductance is per area of the named plane. Sheets are counted in the double-zone scheme where the space group sticks bands together. These values have no lab check of their own.", "conventional_cell_by_method": {"r²SCAN": {"a_A": 6.6918}, "PBEsol": {"a_A": 6.6411}, "RPBE": {"a_A": 6.8604}}, "primitive_cell_in_r²SCAN": {"vectors_A": [[0.0, 3.3459, 3.3459], [3.3459, 0.0, 3.3459], [3.3459, 3.3459, 0.0]], "fractional_sites": [["Mg", 0.0, 0.0, 0.0], ["Ag", 0.25, 0.25, 0.25], ["Ag", 0.75, 0.75, 0.75], ["In", 0.5, 0.5, 0.5]]}, "doubts": ["Some of these results are doubtful; see the notes after them."], "by_method": {"r²SCAN": {"rho_lambda_1e-16_ohm_m2": 12.1, "ballistic_conductance_1e15_S_m2": {"(001)": 0.617, "(110)": 0.608, "(111)": 0.633, "mean over all planes": 0.618}, "area_of_both_spins_per_A2": 25.2, "mean_speed_1e5_m_s": 14.7, "states_per_eV_and_atom": 0.201}, "PBEsol": {"rho_lambda_1e-16_ohm_m2": 11.8, "ballistic_conductance_1e15_S_m2": {"(001)": 0.635, "(110)": 0.624, "(111)": 0.648, "mean over all planes": 0.634}, "area_of_both_spins_per_A2": 25.8, "mean_speed_1e5_m_s": 14.1, "states_per_eV_and_atom": 0.21}, "RPBE": {"rho_lambda_1e-16_ohm_m2": 12.6, "ballistic_conductance_1e15_S_m2": {"(001)": 0.601, "(110)": 0.587, "(111)": 0.608, "mean over all planes": 0.597}, "area_of_both_spins_per_A2": 24.3, "mean_speed_1e5_m_s": 13.7, "states_per_eV_and_atom": 0.225}, "r²SCAN with spin–orbit coupling": {"rho_lambda_1e-16_ohm_m2": 12.2, "ballistic_conductance_1e15_S_m2": {"(001)": 0.615, "(110)": 0.607, "(111)": 0.632, "mean over all planes": 0.617}, "area_of_both_spins_per_A2": 25.1, "mean_speed_1e5_m_s": 14.6, "states_per_eV_and_atom": 0.202}, "LAK": {"rho_lambda_1e-16_ohm_m2": 12.3, "ballistic_conductance_1e15_S_m2": {"(001)": 0.605, "(110)": 0.602, "(111)": 0.629, "mean over all planes": 0.612}, "area_of_both_spins_per_A2": 24.9, "mean_speed_1e5_m_s": 14.8, "states_per_eV_and_atom": 0.198}, "TASK": {"rho_lambda_1e-16_ohm_m2": 12.2, "ballistic_conductance_1e15_S_m2": {"(001)": 0.618, "(110)": 0.607, "(111)": 0.629, "mean over all planes": 0.617}, "area_of_both_spins_per_A2": 25.1, "mean_speed_1e5_m_s": 15.5, "states_per_eV_and_atom": 0.191}, "HSE06": {"rho_lambda_1e-16_ohm_m2": 12.2, "ballistic_conductance_1e15_S_m2": {"(001)": 0.611, "(110)": 0.605, "(111)": 0.631, "mean over all planes": 0.615}, "area_of_both_spins_per_A2": 25.1, "mean_speed_1e5_m_s": 15.8, "states_per_eV_and_atom": 0.186}}, "mean_rho_lambda": {"range_across_methods_as_percent_of_their_mean": 6.0, "over_copper's_in_the_same_functional": {"r²SCAN": 1.85, "PBEsol": 1.81, "RPBE": 1.81, "r²SCAN with spin–orbit coupling": 1.85, "LAK": 1.86, "TASK": 1.85, "HSE06": 1.85}}, "sheets_in_r²SCAN_at_0_K_with_at_least_1_percent_of_the_area": [{"copies": 1, "form": "open", "percent_of_the_area": 51.0, "mean_speed_1e5_m_s": 13.7}, {"copies": 1, "form": "open", "percent_of_the_area": 40.0, "mean_speed_1e5_m_s": 15.4}, {"copies": 1, "form": "closed, around holes", "percent_of_the_area": 8.5, "mean_speed_1e5_m_s": 17.0}], "percent_of_the_projected_states_within_0.1_eV_of_the_Fermi_level_in_r²SCAN": {"Mg s": 4, "Mg p": 5, "Ag s": 8, "Ag p": 11, "Ag d": 9, "In s": 7, "In p": 54}, "notes_on_the_results": {"doubts": ["In RPBE the program warned that its phonons hadn't converged with their meshes.", "Its lattice has imaginary harmonic phonons at 295 K in RPBE, of up to 0.62i meV. Whether the real crystal keeps this structure wasn't calculated."]}, "run_times": ["r²SCAN relaxation of the crystal, with a search for lower electronic states, in the DFT code (4 atoms): 56 s on 32 vCPUs (AMD EPYC).", "PBEsol relaxation of the crystal, with a search for lower electronic states, in the DFT code (4 atoms): 35 s on 32 vCPUs (Intel Xeon).", "RPBE relaxation of the crystal, with a search for lower electronic states, in the DFT code (4 atoms): 24 s on 32 vCPUs (AMD EPYC).", "r²SCAN Fermi surface, in the DFT code (4 atoms): 11 s on 16 vCPUs (Intel Xeon 6975P-C).", "PBEsol Fermi surface, in the DFT code (4 atoms): 22 s on 16 vCPUs (Intel Xeon).", "RPBE Fermi surface, in the DFT code (4 atoms): 7 s on 16 vCPUs (Intel Xeon 6975P-C).", "r²SCAN with spin–orbit coupling Fermi surface, in the DFT code (4 atoms): 31 s on 16 vCPUs (Intel Xeon).", "LAK Fermi surface, in the DFT code (4 atoms): 12 s on 16 vCPUs (Intel Xeon 6975P-C).", "TASK Fermi surface, in the DFT code (4 atoms): 39 s on 16 vCPUs (Intel Xeon).", "HSE06 Fermi surface, in the DFT code (4 atoms): 16 s on 16 vCPUs (Intel Xeon)."]}